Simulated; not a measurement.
{"property": "ideal shear strength", "host": "Ta", "host_structure": "bcc", "load": "shear on (1 2 3) along [1 1 -1]", "series": ["Ideal strengths of bcc Ta", "The ideal strength of bcc crystals in shear on (1 2 3) along [1 1 -1]"], "definition": "The crystal's (1 2 3) planes, whose normal is z, are sheared evenly towards [1 1 -1], which is x, with its atoms and the other five stresses relaxed. The ideal strength is the first peak of the true stress against the engineering strain, along a path that keeps the cell's periodicity and the symmetry that the load leaves. It is an upper bound for a crystal with no defects, and real ones usually fail far below it.", "method": "r²SCAN, PBEsol and RPBE each relaxed the crystal and followed its own path, in VASP 6.6.1 (a patched build), in a cell of 1 atom with 16,384 k-points and Methfessel–Paxton smearing of 0.16 eV. All values are from plane waves to 600 eV and the PAW dataset Ta_sv_GW. Stresses were corrected for the basis's Pulay stress. An optimiser of ours relaxed whatever the load's symmetry leaves free, until what was left should change the stress by about 1% or 0.02 GPa, though a point, even the peak, can be some 6% high where the crystal is about to give way. The highest point was then nudged, within that symmetry, and relaxed again more tightly. A fall of under 2% or 0.12 GPa isn't counted as a peak. The peak is the highest calculated point, so its strain can be off by half a step, and its stress can be about 2% low. The runs had no spin, and at the highest stress a start from parallel moments found no lower state. r²SCAN's path was tested near its highest stress, and further back if it was unstable there. The test took the phonons by finite displacements (Phonopy), at the 32 wavevectors of a supercell of 32 atoms with 152 k-points, and long waves in every direction from the elastic constants under that stress. It misses instabilities at other wavevectors, and any that has healed by that strain. Wavevectors are in the conventional cell's reciprocal vectors. There is no spin–orbit coupling, zero-point motion or temperature.", "known_errors": "On the cases calculated so far, the main method missed its check against published measurements, most of them taken from abstracts or at second hand: a crystal's lowest limit in shear differed from the stress at an indenter's first pop-in by 38% (1.9 GPa) at the median of 22 crystals, and was the higher in 12, and the order was right in 83% of the pairs whose measurements differ by over 30%. In a sample of cases, a finer k-mesh with less smearing moved most peaks by under 1%, but several metals' by up to 7%. Where a curve pauses, the mesh can also decide whether that pause counts as the first peak, and so change the value severalfold. Single points in a second code, our DFT code, on the same structures gave most peak stresses within 2%, and all over 1 GPa within 6%. A metal's first slope is less certain than its peak. ", "doubts": ["Some of these results are doubtful; see the notes after them."], "peak_stress_GPa": {"r2SCAN": 4.78, "PBEsol": 10.1, "RPBE": 9.03}, "agreement": "The methods span 5.32 GPa, or 67% of their mean size.", "strain_at_the_peak_percent": {"r2SCAN": 9.6, "PBEsol": 23.6, "RPBE": 23.4}, "how_the_path_ends": {"r2SCAN": "The stress passes through a smooth peak. It then rises again, to at least 9.61 GPa at a strain of 23.0%.", "PBEsol and RPBE": "The stress passes through a smooth peak."}, "earlier_instability": "In r²SCAN no tested phonon or long wave is clearly unstable at a strain of 8.8%, where the stress is 97% of its highest.", "peak_stress_over_modulus_under_this_load_r2SCAN": 0.085, "unstrained_crystal": {"space_group": "Im-3m (229)", "conventional_cell_to_which_the_indices_refer": {"r2SCAN": {"a_ang": 3.303}, "PBEsol": {"a_ang": 3.28}, "RPBE": {"a_ang": 3.337}}, "modulus_under_this_load_from_the_elastic_constants_r2SCAN_GPa": 57, "the_same_from_a_parabola_through_the_path's_first_three_points_r2SCAN_GPa": 55, "structure_r2SCAN": {"cell_ang": [[-0.953, 2.039, 1.765], [-0.953, -2.548, 0.883], [2.86, 0.0, 0.0]], "atoms_ang": ["Ta 0.000 0.000 0.000"]}}, "path_r2SCAN": {"columns": ["strain_percent", "stress_GPa", "energy_meV_per_atom", "volume_change_percent", "strain_along_z_percent", "the_Ta–Ta_bond_that_stretches_most_ang"], "rows": ["0.0 | 0.0 | 0.0 | 0.0 | 0.0 | 3.303", "1.4 | 0.8 | 0.6 | 0.0 | -0.1 | 3.319", "3.5 | 2.09 | 4.0 | 0.0 | -0.2 | 3.344", "7.0 | 3.99 | 16.3 | 0.2 | -0.4 | 3.386", "8.8 | 4.65 | 24.9 | 0.2 | -0.6 | 3.407", "9.6 | 4.78 | 29.7 | 0.3 | -0.7 | 3.417", "10.5 | 4.74 | 34.4 | 0.3 | -0.8 | 3.427", "11.4 | 4.63 | 39.1 | 0.4 | -1.0 | 3.437", "12.2 | 4.69 | 43.8 | 0.5 | -1.2 | 3.449", "14.0 | 5.39 | 53.9 | 0.6 | -1.3 | 3.474", "17.5 | 7.43 | 80.0 | 1.1 | -1.0 | 3.528", "21.0 | 9.21 | 114.7 | 1.5 | -0.3 | 3.584", "23.0 | 9.61 | 137.2 | 1.7 | 0.3 | 3.626", "24.5 | 9.4 | 154.9 | 1.8 | 0.9 | 3.666", "24.9 | 9.21 | 159.7 | 1.9 | 1.0 | 3.682", "25.4 | 9.0 | 164.4 | 1.9 | 1.2 | 3.699", "26.2 | 8.13 | 173.1 | 2.0 | 1.6 | 3.744"]}, "tests_of_stability_r2SCAN": {"columns": ["strain_percent", "lowest_phonon", "stiffness_of_the_softest_long_wave_GPa"], "rows": ["8.8 | 1.35 THz at q = (0.25, -0.25, -0.25) | 27.1"]}, "path_PBEsol_strain_percent_and_stress_GPa": "0.0 0.0; 1.4 0.88; 3.5 2.18; 7.0 4.2; 10.5 5.04; 14.0 6.21; 17.5 8.12; 21.0 9.69; 23.6 10.1; 24.5 10.1; 25.4 9.93; 26.2 9.45", "path_RPBE_strain_percent_and_stress_GPa": "0.0 0.0; 1.4 0.74; 3.5 1.91; 7.0 3.69; 8.8 4.29; 10.5 4.47; 11.4 4.46; 12.2 4.57; 14.0 5.17; 17.5 6.93; 21.0 8.53; 23.4 9.03; 24.5 8.95; 25.4 8.71; 26.2 8.18", "at_the_highest_stress_r2SCAN": {"space_group": "P-1 (2)", "stresses_xx_yy_zz_yz_xz_xy_GPa_tension_positive": [0.01, 0.01, 0.0, 0.01, 4.78, 0.0], "bonds_in_the_cell_with_their_lengths_unstrained_and_here_ang": ["1 Ta–Ta: 3.30 to 3.42", "1 Ta–Ta: 2.86 to 2.94", "1 Ta–Ta: 3.30 to 3.37", "2 Ta–Ta: 2.86 to 2.85", "1 Ta–Ta: 2.86 to 2.83", "1 Ta–Ta: 3.30 to 3.14"], "structure": {"cell_ang": [[-0.782, 2.076, 1.754], [-0.865, -2.573, 0.877], [2.853, 0.0, 0.0]], "atoms_ang": ["Ta 0.000 0.000 0.000"]}}, "notes_on_the_results": {"doubts": ["In RPBE the structure changes abruptly, or the stress dips, just past 10.5% strain and 4.47 GPa, so its highest stress may be another form's.", "The functionals peak at very different strains, so they may not fail in the same way."]}, "run_times": ["r²SCAN relaxation of the crystal, in VASP (1 atoms): 188 s on 16 vCPUs (AMD EPYC).", "r²SCAN relaxations along the path, in VASP, 9 runs (1 atoms): 830 to 4,180 s each on 16 vCPUs (AMD EPYC, Intel Xeon).", "r²SCAN single point at the peak, and a trial of moments, in VASP (1 atoms): 1,650 s on 16 vCPUs (AMD EPYC).", "r²SCAN phonons and stiffness of the unstrained crystal, in VASP (32 atoms): 1,752 s on 32 vCPUs (AMD EPYC).", "r²SCAN phonons and stiffness of the strained crystal, in VASP (32 atoms): 15,686 s on 32 vCPUs (AMD EPYC).", "PBEsol relaxation of the crystal, in VASP (1 atoms): 48 s on 16 vCPUs (AMD EPYC).", "PBEsol relaxations along the path, in VASP, 4 runs (1 atoms): 1,213 to 1,335 s each on 16 vCPUs (AMD EPYC, Intel Xeon).", "RPBE relaxation of the crystal, in VASP (1 atoms): 32 s on 16 vCPUs (AMD EPYC).", "RPBE relaxations along the path, in VASP, 6 runs (1 atoms): 208 to 1,322 s each on 16 vCPUs (AMD EPYC)."]}